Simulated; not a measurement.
{"solid": "SiP", "about": "A crystal that was tested as a rival to conductors in their atomic layer deposition. It may be unstable, or no solid at these temperatures. It was relaxed from a database's structure, with no shaking. No other forms were searched, so this needn't be the lowest or the usual one.", "method": "Plane-wave PAW DFT, with no Hubbard U or spin–orbit coupling. rev-vdW-DF2 made the structures, and the other functionals are single points on those. Each energy had a search for lower electronic states, and is extrapolated to no smearing. optB88-vdW is close kin to rev-vdW-DF2, so their agreement shows little, and RPBE has no dispersion, which leaves layered and molecular crystals strained or unbound. Every functional's thermal terms come from rev-vdW-DF2's harmonic phonons (by phonopy), at a fixed volume, with no electronic, magnetic or configurational entropy. Melting, sublimation and other changes of phase are ignored.", "lab_check": "This sort of solid hasn't been checked against measurements here.", "formation_in_eV_an_atom": {"from": "solid Si and black phosphorus", "static_energy": {"rev-vdW-DF2": -0.149, "r²SCAN+rVV10": -0.173, "optB88-vdW": -0.153, "RPBE": -0.18}, "agreement_on_that": "The methods agree on the sign, and range over 0.03 eV an atom, or 19% of their mean.", "enthalpy_at_298_K": {"rev-vdW-DF2": -0.148, "r²SCAN+rVV10": -0.172, "optB88-vdW": -0.152, "RPBE": -0.179}, "free_energy_at_200_°C": {"rev-vdW-DF2": -0.145, "r²SCAN+rVV10": -0.169, "optB88-vdW": -0.149, "RPBE": -0.176}, "free_energy_at_300_°C": {"rev-vdW-DF2": -0.144, "r²SCAN+rVV10": -0.168, "optB88-vdW": -0.148, "RPBE": -0.176}, "free_energy_at_400_°C": {"rev-vdW-DF2": -0.144, "r²SCAN+rVV10": -0.167, "optB88-vdW": -0.147, "RPBE": -0.175}}, "in_rev-vdW-DF2": {"space_group": "Cmc2_1 (36)", "volume_in_Å³_an_atom": 20.68, "shortest_distances_in_Å": {"P–Si": 2.276, "Si–Si": 2.347}, "structure": {"cell": {"a_Å": 3.53, "b_Å": 10.451, "c_Å": 13.654, "alpha": 90.0, "beta": 90.0, "gamma": 80.278}, "fractional_positions": "Si 0.8290 0.3420 0.7376; Si 0.1710 0.6580 0.2376; Si 0.9398 0.1204 0.7798; Si 0.0602 0.8796 0.2798; Si 0.5643 0.8713 0.6802; Si 0.4357 0.1287 0.1802; Si 0.5672 0.8656 0.8522; Si 0.4328 0.1344 0.3522; Si 0.2046 0.5909 0.8370; Si 0.7954 0.4091 0.3370; Si 0.2018 0.5965 0.6651; Si 0.7982 0.4035 0.1651; P 0.0000 0.0001 0.6367; P 0.0000 0.9999 0.1367; P 0.7688 0.4624 0.8804; P 0.2312 0.5376 0.3804; P 0.6554 0.6892 0.5858; P 0.3446 0.3108 0.0858; P 0.4586 0.0828 0.8831; P 0.5414 0.9172 0.3831; P 0.3104 0.3792 0.6344; P 0.6896 0.6208 0.1344; P 0.1136 0.7729 0.9315; P 0.8864 0.2271 0.4315"}, "phonons": {"atoms_in_the_supercell": 72, "highest_in_cm⁻¹_with_no_LO–TO_splitting": 532, "zero_point_energy_in_eV_an_atom": 0.058, "entropy_at_298_K_in_J/K_a_mole_of_formula_units": 42.0}}, "Kohn–Sham_gap_in_eV_on_the_k-mesh,_which_can_miss_the_band_edges_or_a_crossing": {"rev-vdW-DF2": 1.18, "r²SCAN+rVV10": 1.38, "optB88-vdW": 1.25, "RPBE": 1.26}, "run_times": ["rev-vdW-DF2 relaxation of a crystal (24 atoms): 48 s on 16 vCPUs (AMD EPYC).", "rev-vdW-DF2 single point, with a search for lower electronic states (24 atoms): 36 s on 16 vCPUs (AMD EPYC).", "r²SCAN+rVV10 single point, with a search for lower electronic states (24 atoms): 48 s on 16 vCPUs (AMD EPYC).", "optB88-vdW single point, with a search for lower electronic states (24 atoms): 37 s on 16 vCPUs (AMD EPYC).", "RPBE single point, with a search for lower electronic states (24 atoms): 35 s on 16 vCPUs (AMD EPYC).", "rev-vdW-DF2 forces for phonopy's finite displacements, in the DFT code (72 atoms): 430 s on 16 vCPUs (AMD EPYC)."]}